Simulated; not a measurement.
{"formula": "TmRuF7", "space_group": "P2_1/m", "property": "magnetic ground state among collinear orders", "method": {"name": "r²SCAN", "program": "our DFT code", "known_error": "On insulators without a U in our tests, it told rightly whether a magnet has a net moment or is an antiferromagnet in 124 of 135, missed measured ordered moments by 0.4 μB on average, and gave an order to 9 of 22 that really have none. Its competing phases and elements may have used any of our builds. Put on one zero, their energies agreed within 0.13 meV per atom in nine of ten, but about one magnetic run in fifty ended in another state."}, "notes": ["The moments are spins alone, and a site's is that within a sphere whose radius is about 0.4 of its atom's shortest bond. That holds only a third to three quarters of a 4d or 5d ion's spin.", "A label such as F2 counts that element's sites, in the structure's order.", "Tm is calculated as trivalent, with its 4f electrons held in the core, so their moment and levels are left out. Its PAW file is pslibrary's, regenerated with an added f projector that was set by agreement with VASP.", "Tm's empty 4f level may really lie below the conduction band, and narrow the gap."], "caution": "Some of these results are doubtful; see the notes after them.", "values": {"magnetic_order_without_4f_moments": "antiferromagnetic", "kind_of_order_is_decided_in_this_method": true, "net_moment_without_4f_moments_μB_per_formula_unit": 0.0, "site_moments_without_4f_moments_μB": {"Ru": [1.13, -1.13], "F2": [0.11, -0.11], "F3": [0.13, -0.13], "F4": [0.03, -0.03]}, "list_of_orders": [{"order": "the ground state's order (spins opposed in all of the Ru–Ru pairs at 5.22 Å, all at 5.34 Å, all at 5.39 Å and none at 5.81 Å)", "energy_meV_per_magnetic_atom": -3.2}, {"order": "spins opposed in none of the Ru–Ru pairs at 5.22 Å, all at 5.34 Å, all at 5.39 Å and none at 5.81 Å", "energy_meV_per_magnetic_atom": -2.5}, {"order": "spins opposed in all of the Ru–Ru pairs at 5.22 Å, none at 5.34 Å, all at 5.39 Å and all at 5.81 Å", "energy_meV_per_magnetic_atom": -2.2}, {"order": "spins opposed in none of the Ru–Ru pairs at 5.22 Å, none at 5.34 Å, all at 5.39 Å and all at 5.81 Å", "energy_meV_per_magnetic_atom": -1.7}, {"order": "parallel spins", "energy_meV_per_magnetic_atom": 0}]}, "structure": {"cell": {"a": 5.808, "b": 5.578, "c": 8.094, "beta": 104.14}, "sites": [["Tm", "2e", 0.1433, 0.25, 0.1942], ["Ru", "2e", 0.3224, 0.25, 0.7259], ["F", "2a", 0, 0, 0], ["F", "2e", 0.2812, 0.25, 0.4874], ["F", "2e", 0.3744, 0.25, 0.9624], ["F", "4f", 0.0819, 0.0003, 0.7005], ["F", "4f", 0.4335, 0.5061, 0.2565]], "relaxed_in": "r²SCAN", "starting_structure": "a guess, made by putting other elements into another crystal's structure, and relaxing or resizing it with learned potentials"}, "ground_state": {"method": "r²SCAN", "program": "our DFT code", "energy_above_hull_meV_per_atom": 0}, "notes_on_the_results": {"notes": ["By their coarse meshes of k-points, the list's energies can be several meV off.", "Spins are opposed in all of the Ru–Ru pairs at 5.22 Å and in all at 5.34 Å. The spins form alternating (001) layers, 3.5 to 4.3 Å apart.", "This is the lowest state found from 11 collinear starts. The list's distances and energies, per Ru, are from rougher runs with fewer k-points, on the structure relaxed from parallel spins. With the full k-points, and relaxed only where that promised a gain, this state lies 3.2 meV per Ru below parallel spins. Relaxing this order promised next to no gain, so its structure is the one to which the parallel start relaxed. The list leaves out further states, from −1.6 up.", "Without a U, the gap in r²SCAN of a compound with moments on an open d shell can be several times too narrow.", "The ground state leaves out spin–orbit coupling, which is strong on Ru, and can change or remove the moments, and with them the order and any gap."]}}